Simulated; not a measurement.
{"property": "cleavage with guests", "host": "Cu", "host_structure": "fcc", "plane": "(1 0 0)", "guest": "Zr on Cu sites", "coverage": "3.92 per nm², which is 1 in 4 of the plane's own cells", "series": ["The cleavage of fcc Cu on (1 0 0), with guests on Cu sites, 1 in 4 cells", "The cleavage of fcc Cu on (1 0 0), with Zr on Cu sites"], "definition": "The guests lie in an ordered sheet at the cut. The work of separation is the energy to part the crystal at a cut, per unit area, and so is the sum of the two new faces' energies. The rigid one moves the two sides apart with no atom relaxed, and the traction is its slope with the opening. The relaxed work's change for each guest is the guest's energy on the new face less that in the crystal, which is the segregation energy in Rice and Wang's theory of embrittlement. A negative one weakens the crystal. The number of guests is fixed, as in a fast fracture, and every cell is neutral. The relaxed work takes them from their lowest form in the crystal to their lowest on a face, and the rigid one parts the crystal as it has relaxed around them. The rigid values are those of one cut. The cut one layer further along, or one that leaves the guests on the other half, can be weaker. Other defects of the same atoms in the crystal, such as an interstitial guest beside a vacancy, weren't searched, and may be lower. The z axis is the plane's normal, so a slab's upper face is (1 0 0).", "method": "r²SCAN in VASP 6.6.1 (a patched build), on 32 sites that are 14.3 Å thick, in a cell of 5.05 × 5.05 Å, with about 12.5 Å of vacuum once they're apart. The learned potential PET-MAD ranked the plane's cuts, of which r²SCAN's lowest was taken, and searched the clean faces for a reconstruction in this cell. It then relaxed the guest from the faces' outermost Cu sites, and from each sort of Cu site in the crystal, in 22 relaxations. r²SCAN relaxed the lowest forms, and every value and structure here is DFT's. In the crystal the plane's lattice and the cell's lean were held, and its height relaxed on the coarser mesh, so the traction at no opening isn't quite zero. Moments were tried with the guest in the crystal and on a face. Proposed forms in which a layer peels off, or a whole dense plane of a clean face slides onto other sites, were left out, since in a metastable crystal they begin another phase. The slab's middle, with 8 of its atoms, was held as in the crystal. The rest was relaxed on 36 k-points, and the energy is on 121 k-points, with Methfessel–Paxton smearing of 0.3 eV and, where its faces differ, a dipole correction. A relaxation had that only if the slab has a gap and its two vacuum levels differ by over 1 eV. The closed cell has the same points in the plane, and its cut was opened by lengthening its third vector, with fewer points along that as it opens, which can move the curve's tail by up to 3% of the work. All values are from plane waves to 600 eV and the PAW datasets Cu_GW and Zr_sv_GW. Stresses were corrected for the basis's Pulay stress. The clean cells were run without spin. PBEsol, RPBE and r²SCAN+rVV10 repeated the key energies, and the traction at r²SCAN's peak, as single points on its structures, strained to their own lattices, but for r²SCAN+rVV10, which is on r²SCAN's. The other functionals had the starting moments of r²SCAN's magnetic states, and tried no others. Bader's charges are from critic2. Neighbours are listed out to 3.08 Å, or to 1.22 times the nearest one's distance if that is more, and gaps are those on the k-mesh. There is no spin–orbit coupling, zero-point motion or temperature.", "known_errors": "On the cases calculated so far, the main method missed its check against published measurements, most of them taken from abstracts or at second hand: against solutes' measured enthalpies of segregation to elements' surfaces, the sign was right in 63 of 69. The size was off by 85% (0.33 eV) at the median of 30, and typically 1.7 times the measured one, and the order was right in 87% of the pairs whose measurements differ by over 30%. In a few tests, a finer k-mesh, a thicker slab or single points in a second code, our DFT code, moved a guest's change in the relaxed work by about 0.01 eV, or under 1% of its cell's work. A harder search of 9 random cases moved none by over 0.01 eV. Those forms are included, but a face, or a guest on a site, may have a lower one too. The changes in the rigid work and the traction depend far more on the guest's form, and on how it lies to the cut: with N in AlN, two equally low forms give the first as 0.0 and −1.0 eV. ", "change_in_the_relaxed_work_eV_per_guest": {"r2SCAN": -0.57, "PBEsol": -0.46, "RPBE": -0.09, "r2SCAN+rVV10": -0.65}, "agreement_on_that_change": "The methods agree on the sign. They span 0.56 eV, or 127% of their mean size.", "change_in_the_relaxed_work_percent": {"r2SCAN": -10.3, "PBEsol": -8.0, "RPBE": -2.1, "r2SCAN+rVV10": -10.0}, "change_in_the_rigid_work_eV_per_guest": {"r2SCAN": 0.0, "PBEsol": 0.03, "RPBE": 0.26, "r2SCAN+rVV10": -0.04}, "change_in_the_peak_traction_percent": {"r2SCAN": -3.7, "PBEsol": -4.2, "RPBE": -0.5, "r2SCAN+rVV10": -3.8}, "agreement_on_the_traction's_change": "A method is within 1.5 percentage points of zero, so the sign is unsure. The methods span 3.7 percentage points, or 121% of their mean size.", "relaxed_work_of_separation_J_per_m2": {"with_guests": {"r2SCAN": 3.12, "PBEsol": 3.35, "RPBE": 2.44, "r2SCAN+rVV10": 3.67}, "clean": {"r2SCAN": 3.48, "PBEsol": 3.64, "RPBE": 2.49, "r2SCAN+rVV10": 4.07}}, "peak_traction_GPa": {"with_guests": {"r2SCAN": 22.7, "PBEsol": 23.9, "RPBE": 18.2, "r2SCAN+rVV10": 24.3}, "clean": {"r2SCAN": 23.5, "PBEsol": 24.9, "RPBE": 18.2, "r2SCAN+rVV10": 25.2}}, "cut": {"bonds_broken_in_the_cell": "16 Cu–Cu of 2.53 Å", "outermost_atoms": "4 Cu on both faces", "gap_between_its_atomic_planes_ang": 1.79}, "perfect_crystal_r2SCAN": {"space_group": "Fm-3m (225)", "conventional_cell_to_which_the_indices_refer": {"a_ang": 3.573}, "atoms": [{"element": "Cu", "neighbours_ang": "12 Cu at 2.527", "bader_charge_e": 0.0}]}, "guest_in_the_crystal_r2SCAN": {"distance_from_the_cut's_middle_ang": 0.97, "neighbours_ang": "4 Cu at 2.527, 8 Cu at 2.673", "bader_charge_e": 1.45, "expansion_along_the_normal_ang": 0.38, "starts_on_the_coarser_mesh": [{"start": "one of the search's", "ended": "as the one given"}], "structure": {"cell_ang": [[5.053, 0.0, 0.0], [0.0, 5.053, 0.0], [0.0, 0.0, 14.673]], "atoms_ang": ["Cu 1.296 1.296 1.029", "Cu 2.527 2.527 2.893", "Cu 3.797 3.797 4.629", "Cu 5.053 5.053 6.419", "Cu 6.310 6.310 8.210", "Cu 7.580 7.580 9.945", "Cu 8.810 8.810 11.810", "Cu 1.296 3.757 1.029", "Cu 2.527 5.053 2.831", "Cu 3.797 6.310 4.629", "Cu 5.053 7.580 6.419", "Cu 6.310 8.851 8.210", "Cu 7.580 10.107 10.007", "Cu 8.810 11.403 11.810", "Cu 10.107 12.634 13.756", "Cu 3.757 1.296 1.029", "Cu 5.053 2.527 2.831", "Cu 6.310 3.797 4.629", "Cu 7.580 5.053 6.419", "Cu 8.851 6.310 8.210", "Cu 10.107 7.580 10.007", "Cu 11.403 8.810 11.810", "Cu 12.634 10.107 13.756", "Cu 3.757 3.757 1.029", "Cu 5.053 5.053 2.789", "Cu 6.310 6.310 4.629", "Cu 7.580 7.580 6.419", "Cu 8.851 8.851 8.210", "Cu 10.107 10.107 10.049", "Cu 11.403 11.403 11.810", "Cu 12.634 12.634 13.756", "Zr 10.107 10.107 13.756"]}}, "guest_on_a_face_r2SCAN": {"face": "upper", "height_over_the_host's_outermost_atom_ang": 0.43, "neighbours_ang": "4 Cu at 2.593, 4 Cu at 2.885", "bader_charge_e": 1.41, "work_function_eV": {"upper_face": 3.52, "lower_face": 4.53}, "starts_on_the_coarser_mesh": [{"start": "one of the search's", "ended": "as the one given"}], "structure": {"cell_ang": [[5.053, 0.0, 0.0], [0.0, 5.053, 0.0], [0.0, 0.0, 25.0]], "atoms_ang": ["Cu 1.265 1.266 6.302", "Cu 2.527 2.527 8.034", "Cu 3.791 3.792 9.823", "Cu 5.053 5.054 11.610", "Cu 6.317 6.317 13.397", "Cu 7.580 7.580 15.170", "Cu 8.850 8.850 16.969", "Cu 1.265 3.788 6.302", "Cu 2.527 5.054 8.032", "Cu 3.791 6.315 9.823", "Cu 5.053 7.580 11.610", "Cu 6.317 8.844 13.397", "Cu 7.580 10.107 15.179", "Cu 8.850 11.364 16.969", "Cu 10.107 12.634 18.658", "Cu 3.788 1.266 6.302", "Cu 5.053 2.527 8.032", "Cu 6.315 3.792 9.823", "Cu 7.580 5.054 11.610", "Cu 8.843 6.317 13.397", "Cu 10.107 7.580 15.179", "Cu 11.364 8.850 16.969", "Cu 12.633 10.107 18.658", "Cu 3.788 3.788 6.302", "Cu 5.053 5.054 8.027", "Cu 6.315 6.315 9.823", "Cu 7.580 7.580 11.610", "Cu 8.843 8.844 13.397", "Cu 10.107 10.107 15.184", "Cu 11.364 11.364 16.969", "Cu 12.633 12.634 18.809", "Zr 10.107 10.107 19.242"]}}, "clean_slab_r2SCAN": {"work_function_eV": 4.56, "largest_move_from_the_crystal's_sites_ang": 0.03}, "rigid_opening_with_guests_r2SCAN": {"columns": ["opening_ang", "energy_J_per_m2", "traction_GPa"], "rows": ["0 | 0.0 | 0.24", "0.25 | 0.238 | 16.6", "0.45 | 0.631 | 21.7", "0.61 | 0.988 | 22.7", "0.65 | 1.078 | 22.6", "0.9 | 1.623 | 20.7", "1.4 | 2.469 | 13.2", "2.2 | 3.156 | 5.0", "apart | 3.514 | –"]}, "rigid_opening_clean_r2SCAN": {"columns": ["opening_ang", "energy_J_per_m2", "traction_GPa"], "rows": ["0 | 0.0 | 0.1", "0.25 | 0.249 | 17.7", "0.45 | 0.664 | 22.7", "0.58 | 0.967 | 23.5", "0.65 | 1.13 | 23.3", "0.9 | 1.684 | 20.7", "1.4 | 2.515 | 12.8", "2.2 | 3.167 | 4.8", "apart | 3.513 | –"]}, "run_times": ["r²SCAN relaxation of the crystal, in VASP (1 atoms): 227 s on 16 vCPUs (AMD EPYC).", "a search of cuts and their faces on the learned potential PET-MAD (8 atoms): 60 s on 16 vCPUs (AMD EPYC).", "r²SCAN relaxation of a slab, in VASP (8 atoms): 139 s on 16 vCPUs (AMD EPYC).", "r²SCAN relaxation of a slab, from a shake, in VASP (8 atoms): 301 s on 16 vCPUs (AMD EPYC).", "a search of faces in a wider cell on the learned potential PET-MAD (32 atoms): 388 s on 16 vCPUs (AMD EPYC).", "r²SCAN relaxation of a slab, in VASP, 2 runs (32 atoms): 767 to 2,841 s each on 32 vCPUs (AMD EPYC).", "r²SCAN relaxation of a slab, from a shake, in VASP (32 atoms): 2,096 s on 32 vCPUs (AMD EPYC).", "a search of a guest's sites on the learned potential PET-MAD (32 atoms): 100 s on 16 vCPUs (AMD EPYC).", "r²SCAN single point of the closed cell, in VASP, 3 runs (32 atoms): 541 to 689 s each on 32 vCPUs (AMD EPYC, Intel Xeon).", "r²SCAN single point of a slab, in VASP, 4 runs (32 atoms): 613 to 2,428 s each on 32 vCPUs (AMD EPYC).", "r²SCAN single point of a partly opened cut, in VASP, 14 runs (32 atoms): 439 to 800 s each on 32 vCPUs (AMD EPYC, Intel Xeon).", "PBEsol relaxation of the crystal, in VASP (1 atoms): 38 s on 16 vCPUs (AMD EPYC).", "PBEsol single point of the closed cell, in VASP, 2 runs (32 atoms): 482 to 627 s each on 32 vCPUs (AMD EPYC).", "PBEsol single point of a slab, in VASP, 4 runs (32 atoms): 492 to 601 s each on 32 vCPUs (AMD EPYC).", "PBEsol single point of a partly opened cut, in VASP, 2 runs (32 atoms): 368 to 432 s each on 32 vCPUs (AMD EPYC, Intel Xeon).", "RPBE relaxation of the crystal, in VASP (1 atoms): 43 s on 16 vCPUs (AMD EPYC).", "RPBE single point of the closed cell, in VASP, 2 runs (32 atoms): 410 to 881 s each on 32 vCPUs (AMD EPYC).", "RPBE single point of a slab, in VASP, 4 runs (32 atoms): 596 to 759 s each on 32 vCPUs (AMD EPYC).", "RPBE single point of a partly opened cut, in VASP, 2 runs (32 atoms): 307 to 382 s each on 32 vCPUs (Intel Xeon).", "r²SCAN+rVV10 single point of the closed cell, in VASP, 2 runs (32 atoms): 686 to 829 s each on 32 vCPUs (AMD EPYC).", "r²SCAN+rVV10 single point of a slab, in VASP, 4 runs (32 atoms): 971 to 1,307 s each on 32 vCPUs (AMD EPYC, Intel Xeon).", "r²SCAN+rVV10 single point of a partly opened cut, in VASP, 2 runs (32 atoms): 786 to 972 s each on 32 vCPUs (AMD EPYC).", "r²SCAN trial of moments, in VASP, 2 runs (32 atoms): 942 to 1,220 s each on 32 vCPUs (AMD EPYC).", "r²SCAN relaxation of the crystal with its guest, in VASP (32 atoms): 819 s on 32 vCPUs (AMD EPYC)."]}